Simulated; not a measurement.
{"series": "On bare wurtzite ZnO(10-10), one Zn atom takes 2 Cl and then one py after another", "what_changes": "their number", "about": "These values are gathered from the members' own records, and the series may have further members that aren't given here. A pair of members is compared in the methods that have both. The methods disagree on it if two put it in opposite orders, each by more than any stated margin, and it's otherwise too close to tell if one is within that margin. Signs are counted likewise. A percentage is null where the mean size is within the margin. Agreement between methods doesn't show that they're right.", "quantities": [{"quantity": "the energy to take up the last ligand, in eV", "methods_and_checks": ["A model of a step in thermal atomic layer etching. Materials and reagents are varied systematically, so this pair needn't be a known or workable etch. Each value is the energy of its equation's right side less the left, so a large positive one is a very unfavourable step. What isn't in square brackets is a gas. Each gas is the one written molecule, though some would condense or form dimers, as those of Al and Ga do strongly. Plane-wave PAW DFT, with no zero-point terms. Learned potentials proposed the structures, r²SCAN+rVV10 converged them, and any other method is a single point on those. RPBE has no dispersion term, so can put a state that dispersion binds, as it does a large adsorbed molecule, far too high. This sort of step hasn't been checked against measurements on surfaces. With two or more ligands on the atom, one search alone can miss a far lower form. "], "members": [{"member": "1", "note": "[Zn with 2 Cl, 2 H] + pyridine → [Zn with 2 Cl and 1 py, 2 H]. With 2 Cl, a ligand is mainly bonded to a neighbouring Zn atom. With 2 Cl and 1 py, the Zn atom has moved 6.7 Å from its site, and is already partly removed. py is pyridine. By a learned potential, the surface with 2 Cl and 1 py on its Zn atom and 2 H on its O atoms is metastable by about 0.4 eV.", "r²SCAN+rVV10": -1.32, "HSE06-D3(BJ)": -1.32, "rev-vdW-DF2": -1.2, "RPBE": -0.3, "ωB97M-V": -1.29}, {"member": "2", "note": "[Zn with 2 Cl and 1 py, 2 H] + pyridine → [Zn with 2 Cl and 2 py, 2 H]. With 2 Cl and 1 py, the Zn atom has moved 6.7 Å from its site, and is already partly removed. With 2 Cl and 2 py, the Zn atom has moved 6.9 Å from its site, and is already partly removed. py is pyridine. By a learned potential, the surface with 2 Cl and 2 py on its Zn atom and 2 H on its O atoms is metastable by about 0.5 eV.", "r²SCAN+rVV10": -1.01, "HSE06-D3(BJ)": -1.01, "rev-vdW-DF2": -0.91, "RPBE": -0.18, "ωB97M-V": -1.03}], "agreement": {"margin": 0.03, "all methods but RPBE": {"on_each_member's_sign": {"agree": 2, "disagree": 0}, "on_each_pair's_order": {"agree": 1, "disagree": 0}}, "all methods": {"on_each_member's_sign": {"agree": 2, "disagree": 0}, "on_each_pair's_order": {"agree": 1, "disagree": 0}}, "HSE06-D3(BJ) against r²SCAN+rVV10": {"on_each_member's_sign": {"agree": 2, "disagree": 0}, "on_each_pair's_order": {"agree": 1, "disagree": 0}, "mean_difference": 0.0, "mean_absolute_difference_as_percent_of_the_mean_size": 0.0, "mean_absolute_difference_in_changes_between_members_as_percent_of_their_mean_size": 0.0}, "rev-vdW-DF2 against r²SCAN+rVV10": {"on_each_member's_sign": {"agree": 2, "disagree": 0}, "on_each_pair's_order": {"agree": 1, "disagree": 0}, "mean_difference": 0.11, "mean_absolute_difference_as_percent_of_the_mean_size": 9.4, "mean_absolute_difference_in_changes_between_members_as_percent_of_their_mean_size": 6.5}, "ωB97M-V against r²SCAN+rVV10": {"on_each_member's_sign": {"agree": 2, "disagree": 0}, "on_each_pair's_order": {"agree": 1, "disagree": 0}, "mean_difference": 0.005, "mean_absolute_difference_as_percent_of_the_mean_size": 2.1, "mean_absolute_difference_in_changes_between_members_as_percent_of_their_mean_size": 16.1}, "RPBE against r²SCAN+rVV10": {"on_each_member's_sign": {"agree": 2, "disagree": 0}, "on_each_pair's_order": {"agree": 1, "disagree": 0}, "mean_difference": 0.925, "mean_absolute_difference_as_percent_of_the_mean_size": 79.4, "mean_absolute_difference_in_changes_between_members_as_percent_of_their_mean_size": 61.3}}}, {"quantity": "the energy for the atom to leave with its ligands, in eV", "methods_and_checks": ["A model of a step in thermal atomic layer etching. Materials and reagents are varied systematically, so this pair needn't be a known or workable etch. Each value is the energy of its equation's right side less the left, so a large positive one is a very unfavourable step. What isn't in square brackets is a gas. Each gas is the one written molecule, though some would condense or form dimers, as those of Al and Ga do strongly. Plane-wave PAW DFT, with no zero-point terms. Learned potentials proposed the structures, r²SCAN+rVV10 converged them, and any other method is a single point on those. RPBE has no dispersion term, so can put a state that dispersion binds, as it does a large adsorbed molecule, far too high. This sort of step hasn't been checked against measurements on surfaces. With two or more ligands on the atom, one search alone can miss a far lower form. "], "members": [{"member": "1", "note": "[Zn with 2 Cl and 1 py, 2 H] → [vacancy, 2 H] + ZnCl₂(py). With 2 Cl and 1 py, the Zn atom has moved 6.7 Å from its site, and is already partly removed. By a learned potential, the surface with 2 Cl and 1 py on its Zn atom and 2 H on its O atoms is metastable by about 0.4 eV.", "r²SCAN+rVV10": 3.24, "HSE06-D3(BJ)": 3.27, "rev-vdW-DF2": 2.71, "RPBE": 1.03, "ωB97M-V": 3.22}, {"member": "2", "note": "[Zn with 2 Cl and 2 py, 2 H] → [vacancy, 2 H] + ZnCl₂(py)₂. With 2 Cl and 2 py, the Zn atom has moved 6.9 Å from its site, and is already partly removed. By a learned potential, the surface with 2 Cl and 2 py on its Zn atom and 2 H on its O atoms is metastable by about 0.5 eV.", "r²SCAN+rVV10": 3.26, "HSE06-D3(BJ)": 3.34, "rev-vdW-DF2": 2.76, "RPBE": 0.74, "ωB97M-V": 3.28}], "agreement": {"margin": 0.03, "all methods but RPBE": {"on_each_member's_sign": {"agree": 2, "disagree": 0}, "on_each_pair's_order": {"agree": 0, "disagree": 0, "too_close_to_tell": 1}}, "all methods": {"on_each_member's_sign": {"agree": 2, "disagree": 0}, "on_each_pair's_order": {"agree": 0, "disagree": 1}}, "HSE06-D3(BJ) against r²SCAN+rVV10": {"on_each_member's_sign": {"agree": 2, "disagree": 0}, "on_each_pair's_order": {"agree": 0, "disagree": 0, "too_close_to_tell": 1}, "mean_difference": 0.055, "mean_absolute_difference_as_percent_of_the_mean_size": 1.7, "mean_absolute_difference_in_changes_between_members_as_percent_of_their_mean_size": null}, "rev-vdW-DF2 against r²SCAN+rVV10": {"on_each_member's_sign": {"agree": 2, "disagree": 0}, "on_each_pair's_order": {"agree": 0, "disagree": 0, "too_close_to_tell": 1}, "mean_difference": -0.515, "mean_absolute_difference_as_percent_of_the_mean_size": 15.8, "mean_absolute_difference_in_changes_between_members_as_percent_of_their_mean_size": null}, "ωB97M-V against r²SCAN+rVV10": {"on_each_member's_sign": {"agree": 2, "disagree": 0}, "on_each_pair's_order": {"agree": 0, "disagree": 0, "too_close_to_tell": 1}, "mean_difference": 0.0, "mean_absolute_difference_as_percent_of_the_mean_size": 0.6, "mean_absolute_difference_in_changes_between_members_as_percent_of_their_mean_size": null}, "RPBE against r²SCAN+rVV10": {"on_each_member's_sign": {"agree": 2, "disagree": 0}, "on_each_pair's_order": {"agree": 0, "disagree": 0, "too_close_to_tell": 1}, "mean_difference": -2.36, "mean_absolute_difference_as_percent_of_the_mean_size": 72.8, "mean_absolute_difference_in_changes_between_members_as_percent_of_their_mean_size": null}}}, {"quantity": "the energy of the whole removal from this site, in eV", "methods_and_checks": ["A model of a step in thermal atomic layer etching. Materials and reagents are varied systematically, so this pair needn't be a known or workable etch. Each value is the energy of its equation's right side less the left, so a large positive one is a very unfavourable step. What isn't in square brackets is a gas. Each gas is the one written molecule, though some would condense or form dimers, as those of Al and Ga do strongly. Plane-wave PAW DFT, with no zero-point terms. Learned potentials proposed the structures, r²SCAN+rVV10 converged them, and any other method is a single point on those. RPBE has no dispersion term, so can put a state that dispersion binds, as it does a large adsorbed molecule, far too high. This sort of step hasn't been checked against measurements on surfaces. With two or more ligands on the atom, one search alone can miss a far lower form. "], "members": [{"member": "1", "note": "[surface] + 2 HCl + pyridine → [vacancy, 2 H] + ZnCl₂(py).", "r²SCAN+rVV10": -2.32, "HSE06-D3(BJ)": -2.32, "rev-vdW-DF2": -2.27, "RPBE": -2.33, "ωB97M-V": -2.38}, {"member": "2", "note": "[surface] + 2 HCl + 2 pyridine → [vacancy, 2 H] + ZnCl₂(py)₂.", "r²SCAN+rVV10": -3.31, "HSE06-D3(BJ)": -3.26, "rev-vdW-DF2": -3.12, "RPBE": -2.8, "ωB97M-V": -3.34}], "agreement": {"margin": 0.03, "all methods but RPBE": {"on_each_member's_sign": {"agree": 2, "disagree": 0}, "on_each_pair's_order": {"agree": 1, "disagree": 0}}, "all methods": {"on_each_member's_sign": {"agree": 2, "disagree": 0}, "on_each_pair's_order": {"agree": 1, "disagree": 0}}, "HSE06-D3(BJ) against r²SCAN+rVV10": {"on_each_member's_sign": {"agree": 2, "disagree": 0}, "on_each_pair's_order": {"agree": 1, "disagree": 0}, "mean_difference": 0.025, "mean_absolute_difference_as_percent_of_the_mean_size": 0.9, "mean_absolute_difference_in_changes_between_members_as_percent_of_their_mean_size": 5.1}, "rev-vdW-DF2 against r²SCAN+rVV10": {"on_each_member's_sign": {"agree": 2, "disagree": 0}, "on_each_pair's_order": {"agree": 1, "disagree": 0}, "mean_difference": 0.12, "mean_absolute_difference_as_percent_of_the_mean_size": 4.3, "mean_absolute_difference_in_changes_between_members_as_percent_of_their_mean_size": 14.1}, "ωB97M-V against r²SCAN+rVV10": {"on_each_member's_sign": {"agree": 2, "disagree": 0}, "on_each_pair's_order": {"agree": 1, "disagree": 0}, "mean_difference": -0.045, "mean_absolute_difference_as_percent_of_the_mean_size": 1.6, "mean_absolute_difference_in_changes_between_members_as_percent_of_their_mean_size": 3.0}, "RPBE against r²SCAN+rVV10": {"on_each_member's_sign": {"agree": 2, "disagree": 0}, "on_each_pair's_order": {"agree": 1, "disagree": 0}, "mean_difference": 0.25, "mean_absolute_difference_as_percent_of_the_mean_size": 9.2, "mean_absolute_difference_in_changes_between_members_as_percent_of_their_mean_size": 52.5}}}, {"quantity": "the energy of the whole removal from the bulk crystal, in eV", "methods_and_checks": ["A model of a step in thermal atomic layer etching. Materials and reagents are varied systematically, so this pair needn't be a known or workable etch. Each value is the energy of its equation's right side less the left, so a large positive one is a very unfavourable step. What isn't in square brackets is a gas. Each gas is the one written molecule, though some would condense or form dimers, as those of Al and Ga do strongly. Plane-wave PAW DFT, with no zero-point terms. Learned potentials proposed the structures, r²SCAN+rVV10 converged them, and any other method is a single point on those. RPBE has no dispersion term, so can put a state that dispersion binds, as it does a large adsorbed molecule, far too high. This sort of step hasn't been checked against measurements on surfaces. With two or more ligands on the atom, one search alone can miss a far lower form. "], "members": [{"member": "1", "note": "[Zn's share of the crystal] + 2 HCl + pyridine → ZnCl₂(py) + H₂O.", "r²SCAN+rVV10": -1.07, "HSE06-D3(BJ)": -1.16, "rev-vdW-DF2": -1.16, "RPBE": -1.57, "ωB97M-V": -1.12}, {"member": "2", "note": "[Zn's share of the crystal] + 2 HCl + 2 pyridine → ZnCl₂(py)₂ + H₂O.", "r²SCAN+rVV10": -2.07, "HSE06-D3(BJ)": -2.1, "rev-vdW-DF2": -2.02, "RPBE": -2.04, "ωB97M-V": -2.08}], "agreement": {"margin": 0.03, "all methods but RPBE": {"on_each_member's_sign": {"agree": 2, "disagree": 0}, "on_each_pair's_order": {"agree": 1, "disagree": 0}}, "all methods": {"on_each_member's_sign": {"agree": 2, "disagree": 0}, "on_each_pair's_order": {"agree": 1, "disagree": 0}}, "HSE06-D3(BJ) against r²SCAN+rVV10": {"on_each_member's_sign": {"agree": 2, "disagree": 0}, "on_each_pair's_order": {"agree": 1, "disagree": 0}, "mean_difference": -0.06, "mean_absolute_difference_as_percent_of_the_mean_size": 3.8, "mean_absolute_difference_in_changes_between_members_as_percent_of_their_mean_size": 6.0}, "rev-vdW-DF2 against r²SCAN+rVV10": {"on_each_member's_sign": {"agree": 2, "disagree": 0}, "on_each_pair's_order": {"agree": 1, "disagree": 0}, "mean_difference": -0.02, "mean_absolute_difference_as_percent_of_the_mean_size": 4.5, "mean_absolute_difference_in_changes_between_members_as_percent_of_their_mean_size": 14.0}, "ωB97M-V against r²SCAN+rVV10": {"on_each_member's_sign": {"agree": 2, "disagree": 0}, "on_each_pair's_order": {"agree": 1, "disagree": 0}, "mean_difference": -0.03, "mean_absolute_difference_as_percent_of_the_mean_size": 1.9, "mean_absolute_difference_in_changes_between_members_as_percent_of_their_mean_size": 4.0}, "RPBE against r²SCAN+rVV10": {"on_each_member's_sign": {"agree": 2, "disagree": 0}, "on_each_pair's_order": {"agree": 1, "disagree": 0}, "mean_difference": -0.235, "mean_absolute_difference_as_percent_of_the_mean_size": 16.9, "mean_absolute_difference_in_changes_between_members_as_percent_of_their_mean_size": 53.0}}}]}